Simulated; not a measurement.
{"reaction": "Rh(EtCp) + PH3 → RhH(EtCp)(PH2)", "what": "Oxidative addition in the gas: the metal inserts into the P–H bond of PH3.", "abbreviations": {"EtCp": "ethylcyclopentadienyl, C7H9"}, "about": "One reaction of two uncharged molecules in the gas. The first is a precursor for atomic layer or chemical vapour deposition, a fragment of one or the product of its earlier exchanges, and the other a co-reactant, etchant, by-product or radical that it may meet. Such reactions run where doses overlap, and are only analogues of those on a surface. The reaction was listed by rule, so the same pair may react faster in another way, and its molecules may never have been made. Each is taken as a monomer, though some, such as BH3 and many of Al's, dimerise. Formulas show which atoms are joined, and no multiple bonds.", "method": {"program": "PySCF 2.15.1, in Gaussian basis sets with density fitting. Elements beyond Kr have scalar-relativistic core potentials, and lighter ones no relativity.", "search": "The learned potential OrbMol-v2 searched each molecule's shapes, conformers and spins. It sought the path from random guesses with the bonds half made, and by drawing the free molecules together, and followed each saddle down on both sides. Isomers of one complex are taken to interconvert freely.", "structures": "The lowest few forms of each molecule and the lowest path's saddles were relaxed in ωB97X-D3(BJ), in def2-TZVP with def2-SVP on C and H. So were that path's intermediates, and the reactants' complex and the deepest one where the potential binds them by over 34 kJ/mol, in one whole spin. That functional also gave the harmonic vibrations (by finite differences), the dipoles, the Mayer bond orders and the Hirshfeld charges, whose free atoms are spherical, spin-restricted Hartree–Fock ones.", "energies": "Single points on those structures in def2-TZVPD, with no counterpoise correction. ωB97M-V is the main method, and each molecule has the spin that is lowest in it. Open shells are unrestricted, and so is a singlet saddle, pair's complex or molecule with a partly filled d shell, where ωB97X-D3(BJ) finds that lower. Those states were tested for stability only in that functional, from which the others start. The d⁰ molecules of Cr, Ru and Os were tested too, unless a doubt says otherwise, but are taken as open shells only where all four functionals prefer that by 8 kJ/mol or more, since exact exchange favours it. Other singlet molecules are restricted and untested. r²SCAN has no exact exchange, and usually puts barriers too low. Spin–orbit coupling is left out, but for the levels of free O, OH and halogen atoms, which are from separate first-order PBE0 runs in our DFT code.", "CCSD(T)": "On restricted Hartree–Fock orbitals with a frozen core, in def2-TZVPP, plus MP2's change on going to def2-QZVPP. It isn't extrapolated to a complete basis. Transition metals' outer s and p shells, and the d shells of Ga to Br and In to I, are correlated in these valence bases with no counterpoise correction, which overbinds their saddles and complexes (by up to 26 kJ/mol, or 39%, in a few tests in MP2).", "thermal_terms": "Ideal gases at 1 bar, of rigid rotors with unscaled harmonic vibrations, each in one conformer. The entropy of modes under about 100 cm⁻¹ is damped by Grimme's formula. All the methods share these terms.", "rates": "Transition-state theory from the free reactants over each saddle, with Eckart's tunnelling. That is in series with their meeting, as hard spheres 5 Å across, and with the products' parting, by detailed balance with such a meeting (or for a single product, with its falling apart at kT/h). They're forward rates, in the limit of high pressure, with any complex in a steady state. An error of 10 kJ/mol changes one eightfold at 300 °C. The shared entropies' error can be tenfold too, and isn't in the spread."}, "known_errors": ["Against measurements on small molecules, ωB97M-V missed three of our five marks. Its reaction enthalpies are off by 7 kJ/mol on average (8%) in 27 cases with no transition metal, which passed, and by 20 (24%) in 14 with one, which missed. Its 16 rates of abstraction are off threefold on average, which passed. Its 12 other rates are off twentyfold, and their changes between like cases by 106%, which missed. The worst are its only two of transition metals: Ti(NMe2)4 with NH3 is ten million times too slow, for no known reason, and Fe(CO)4 with H2, which changes spin, 20,000 times too fast. Its 20 activation energies are off by 7 kJ/mol (42%), which missed. In that order CCSD(T), which lacks that Ti case, is off by 6%, 16%, elevenfold, eightfold and 21%. Four more cases have no calculated rate. Nearly all the rates are of silanes and germanes, and none is of Mo, W, Ru, Rh or Ir, nor of an exchange between centres, a silylation, an addition to an oxo or a transfer of O.", "In 47 random cases with a rate, most of them small, a separate search from other random starts gave one over ten times higher in 1 (2%), by 300,000 times, and over ten times lower in 2.", "DFT refines only the potential's lowest saddle for a stage, unless that fails. "], "molecules": {"Rh(EtCp)": {"spin": "triplet", "other_spins_over_it_kJ_mol": {"singlet, as one determinant that mixes spins (⟨S²⟩ is 1.00 in ωB97M-V), so the pure spin's gap can be twice this": {"ωB97M-V": 26.9, "PW6B95-D3(BJ)": 24.5, "PBE0-D3(BJ)": 25.5, "r²SCAN-D4": 23.7}}, "charges_e": ["Rh +0.23"], "dipole_D": 1.5, "symmetry_number": 1}, "PH3": {"spin": "singlet", "reacting_bonds": ["P–H 1.42 Å, order 0.98"], "charges_e": ["P +0.02"], "dipole_D": 0.72, "symmetry_number": 3}, "RhH(EtCp)(PH2)": {"spin": "singlet", "reacting_bonds": ["Rh–P 2.15 Å, order 1.29", "Rh–H 1.57 Å, order 0.83"], "charges_e": ["Rh +0.21"], "dipole_D": 2.78, "symmetry_number": 1}}, "the_parted_bond_in_the_product": "P–H 2.37 Å, order 0.10", "reaction_enthalpy_at_298_K_kJ_mol": {"ωB97M-V": -167.7, "PW6B95-D3(BJ)": -181.1, "PBE0-D3(BJ)": -196.3, "r²SCAN-D4": -239.2, "CCSD(T)": -218.2, "range": "71.5 kJ/mol, 36% of their mean size", "signs": "agree"}, "of_which_zero_point_kJ_mol": 9.2, "reaction_entropy_at_298_K_J_mol_K": -171.1, "ωB97M-V_reaction_free_energy_at_1_bar_kJ_mol": {"100 °C": -103.5, "200 °C": -86.0, "300 °C": -68.6, "400 °C": -51.5}, "paths": [{"whole_spin": "singlet", "tries": 88, "path": "The lowest found. A lower one may exist.", "stages": [{"no_barrier": "On the potential the free reactants can fall together into the product with no barrier. ωB97X-D3(BJ) single points at 24 places on that approach, from +48 to -184 kJ/mol over those molecules in their lowest spins, show none over 4 kJ/mol, though one between two of them wouldn't show, and that functional and basis tend to bind more than ωB97M-V does."}]}, {"whole_spin": "triplet", "tries": 232, "path": "The lowest found. A lower one may exist.", "stages": [{"no_barrier": "On the potential the free reactants can fall together into an intermediate with both the old and the new bonds with no barrier. ωB97X-D3(BJ) single points at 23 places on that approach, from -4 to -89 kJ/mol over those molecules in their lowest spins, show none over 4 kJ/mol, though one between two of them wouldn't show, and that functional and basis tend to bind more than ωB97M-V does."}, {"saddle_between": "an intermediate with both the old and the new bonds and the product, by descents in DFT", "imaginary_mode_cm-1": "184i", "enthalpy_over_the_free_reactants_at_298_K_kJ_mol": {"ωB97M-V": -101.2, "PW6B95-D3(BJ)": -113.6, "PBE0-D3(BJ)": -132.3, "r²SCAN-D4": -169.1, "range": "67.9 kJ/mol, 53% of their mean size", "signs": "agree"}, "of_which_zero_point_kJ_mol": 1.7, "entropy_at_298_K_J_mol_K": -152.0, "parting": ["P–H 1.97 Å, order 0.32"], "forming": ["Rh–P 2.22 Å, order 0.97", "Rh–H 1.60 Å, order 0.64"], "charge_on_the_first_reactants_atoms_e": 0.1, "spin_on_them": 1.5, "structure_Å": "Rh 0.00 0.00 0.00; C -3.42 -0.23 -1.46; H -3.60 -1.28 -1.15; H -4.27 0.08 -2.09; H -2.50 -0.21 -2.07; C -3.27 0.68 -0.24; H -3.14 1.72 -0.58; H -4.21 0.67 0.35; C -2.12 0.32 0.67; C -1.74 -0.99 1.09; H -2.18 -1.93 0.74; C -0.67 -0.88 2.01; H -0.16 -1.70 2.51; C -0.40 0.52 2.20; H 0.36 0.94 2.86; C -1.30 1.25 1.39; H -1.36 2.34 1.31; P 2.00 0.49 -0.83; H 0.14 1.03 -1.21; H 2.15 0.33 -2.23; H 2.37 1.85 -0.80"}], "lowest_complexes_found": [{"what": "the reactants' complex", "enthalpy_over_the_free_reactants_at_298_K_kJ_mol": {"ωB97M-V": -141.6, "PW6B95-D3(BJ)": -147.5, "PBE0-D3(BJ)": -163.0, "r²SCAN-D4": -185.6, "range": "44.0 kJ/mol, 28% of their mean size", "signs": "agree"}, "entropy_at_298_K_J_mol_K": -149.8, "parting": ["P–H 1.41 Å, order 0.94"], "forming": ["Rh–P 2.25 Å, order 0.87", "Rh–H 3.14 Å, order 0.00"], "charge_on_the_first_reactants_atoms_e": -0.07, "spin_on_them": 1.89}, {"what": "an intermediate with both the old and the new bonds", "enthalpy_over_the_free_reactants_at_298_K_kJ_mol": {"ωB97M-V": -101.1, "PW6B95-D3(BJ)": -113.4, "PBE0-D3(BJ)": -128.9, "r²SCAN-D4": -159.2, "range": "58.1 kJ/mol, 46% of their mean size", "signs": "agree"}, "entropy_at_298_K_J_mol_K": -149.5, "parting": ["P–H 1.64 Å, order 0.58"], "forming": ["Rh–P 2.26 Å, order 0.80", "Rh–H 1.69 Å, order 0.41"], "charge_on_the_first_reactants_atoms_e": 0.05, "spin_on_them": 1.67}]}], "rates": {"whole_spin": "singlet", "no_saddle": "The methods enter only by the reaction's free energy, so their agreement says nothing of the rate's error.", "°C": [100, 200, 300, 400], "log10_rate_constant_cm3_per_molecule_and_s": {"hard spheres": [-9.4, -9.3, -9.3, -9.3]}, "ωB97M-V_log10_chance_per_collision": [0.0, 0.0, 0.0, 0.0], "ωB97M-V_limited_at_300_°C_by": "the reactants' meeting, so this is only a ceiling, and the need to line up can make the real rate far lower"}, "doubts": ["A single product has to lose its energy in collisions, so at a reactor's low pressure the rate can be far lower, or the product may fall apart in another way.", "Some of these results are doubtful; see the notes after them."], "notes_on_the_results": {"doubts": ["The rate is the singlet path's, which the reactants in their lowest spins can reach only by a change of spin. That crossing wasn't calculated, and can make it far slower."]}, "run_times": ["search over shapes, conformers and spins, with the learned potential OrbMol-v2, 3 runs (4 to 21 atoms): 14 to 208 s each on 4 vCPUs (AMD EPYC, Intel Xeon).", "ωB97X-D3(BJ) relaxations and vibrations, and single points in four functionals, in PySCF, 2 runs (17 to 21 atoms): 2,721 to 5,534 s each on 16 vCPUs (AMD EPYC, Intel Xeon).", "ωB97X-D3(BJ) relaxations and vibrations, and single points in four functionals, in PySCF (4 atoms): 21 s on 4 vCPUs (AMD EPYC).", "search for a reaction's path, with the learned potential OrbMol-v2, 3 runs (21 atoms): 370 to 874 s each on 16 vCPUs (AMD EPYC, Intel Xeon).", "ωB97X-D3(BJ) single points along a path, in PySCF, 2 runs (21 atoms): 686 to 1,419 s each on 8 vCPUs (AMD EPYC).", "ωB97X-D3(BJ) saddle search and vibrations, and single points in four functionals, in PySCF (21 atoms): 6,712 s on 8 vCPUs (AMD EPYC).", "ωB97X-D3(BJ) relaxation of a complex, its vibrations, and single points in four functionals, in PySCF, 2 runs (21 atoms): 2,239 to 3,805 s each on 8 vCPUs (AMD EPYC).", "CCSD(T) in a triple-zeta basis, and MP2 in that and a quadruple-zeta one, in PySCF, 2 runs (17 to 21 atoms): 9,383 to 18,105 s each on 32 vCPUs (AMD EPYC).", "CCSD(T) in a triple-zeta basis, and MP2 in that and a quadruple-zeta one, in PySCF (4 atoms): 7 s on 4 vCPUs (AMD EPYC)."]}